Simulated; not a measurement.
{"solid": "MoN", "about": "A crystal that was tested as a rival to conductors in their atomic layer deposition. It may be unstable, or no solid at these temperatures. It was relaxed from 2 structures of databases, of which the lowest goes on, with no shaking. No other forms were searched, so this needn't be the lowest or the usual one.", "method": "Plane-wave PAW DFT, with no Hubbard U or spin–orbit coupling. rev-vdW-DF2 made the structures, and the other functionals are single points on those. Each energy had a search for lower electronic states, and is extrapolated to no smearing. optB88-vdW is close kin to rev-vdW-DF2, so their agreement shows little, and RPBE has no dispersion, which leaves layered and molecular crystals strained or unbound. Every functional's thermal terms come from rev-vdW-DF2's harmonic phonons (by phonopy), at a fixed volume, with no electronic, magnetic or configurational entropy. Melting, sublimation and other changes of phase are ignored.", "lab_check": "This sort of solid hasn't been checked against measurements here.", "formation_in_eV_an_atom": {"from": "solid Mo and N₂ as an ideal gas at 1 bar", "static_energy": {"rev-vdW-DF2": -0.571, "r²SCAN+rVV10": -0.587, "optB88-vdW": -0.574, "RPBE": -0.222}, "agreement_on_that": "The methods agree on the sign, and range over 0.36 eV an atom, or 75% of their mean.", "enthalpy_at_298_K": {"rev-vdW-DF2": -0.573, "r²SCAN+rVV10": -0.588, "optB88-vdW": -0.575, "RPBE": -0.223}, "free_energy_at_200_°C": {"rev-vdW-DF2": -0.357, "r²SCAN+rVV10": -0.373, "optB88-vdW": -0.359, "RPBE": -0.007}, "free_energy_at_300_°C": {"rev-vdW-DF2": -0.312, "r²SCAN+rVV10": -0.328, "optB88-vdW": -0.315, "RPBE": 0.037}, "free_energy_at_400_°C": {"rev-vdW-DF2": -0.268, "r²SCAN+rVV10": -0.284, "optB88-vdW": -0.271, "RPBE": 0.081}}, "in_rev-vdW-DF2": {"space_group": "P6_3mc (186)", "volume_in_Å³_an_atom": 10.03, "shortest_distances_in_Å": {"Mo–Mo": 2.669, "Mo–N": 2.131, "N–N": 2.863}, "structure": {"cell": {"a_Å": 5.728, "b_Å": 5.728, "c_Å": 5.648, "alpha": 90.0, "beta": 90.0, "gamma": 120.0}, "fractional_positions": "Mo 0.5114 0.0227 0.5076; Mo 0.0227 0.5114 0.0076; Mo 0.4886 0.5114 0.0076; Mo 0.5114 0.4886 0.5076; Mo 0.9773 0.4886 0.5076; Mo 0.4886 0.9773 0.0076; Mo 0.0000 0.0000 0.5141; Mo 0.0000 0.0000 0.0141; N 0.8334 0.6668 0.2522; N 0.6668 0.8334 0.7522; N 0.1666 0.8334 0.7522; N 0.8334 0.1666 0.2522; N 0.3332 0.1666 0.2522; N 0.1666 0.3332 0.7522; N 0.6667 0.3333 0.7796; N 0.3333 0.6667 0.2796"}, "other_forms": [{"space_group": "P6_3/mmc (194)", "higher_by_eV_an_atom": 0.012}], "phonons": {"atoms_in_the_supercell": 48, "highest_in_cm⁻¹_with_no_LO–TO_splitting": 641, "zero_point_energy_in_eV_an_atom": 0.067, "entropy_at_298_K_in_J/K_a_mole_of_formula_units": 36.2}}, "run_times": ["rev-vdW-DF2 relaxation of a crystal, 2 runs (4 to 16 atoms): 7 to 9 s each on 16 vCPUs (AMD EPYC).", "rev-vdW-DF2 single point, with a search for lower electronic states, 2 runs (4 to 16 atoms): 8 to 22 s each on 16 vCPUs (AMD EPYC).", "r²SCAN+rVV10 single point, with a search for lower electronic states (16 atoms): 40 s on 16 vCPUs (AMD EPYC).", "optB88-vdW single point, with a search for lower electronic states (16 atoms): 21 s on 16 vCPUs (AMD EPYC).", "RPBE single point, with a search for lower electronic states (16 atoms): 14 s on 16 vCPUs (AMD EPYC).", "rev-vdW-DF2 forces for phonopy's finite displacements, in the DFT code (48 atoms): 156 s on 16 vCPUs (AMD EPYC)."]}